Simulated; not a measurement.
{"series": "Ordered monolayers: R–PO(OH)₂ → RPO₃* + H₂; bare Ta(110); 4.35 molecules per nm²", "what_changes": "the tail", "about": "These values are gathered from the members' own records, and the series may have further members that aren't given here. A pair of members is compared in the methods that have both. The methods disagree on it if two put it in opposite orders, each by more than any stated margin, and it's otherwise too close to tell if one is within that margin. Signs are counted likewise. A percentage is null where the mean size is within the margin. Agreement between methods doesn't show that they're right.", "quantities": [{"quantity": "the energy of the equation, per molecule, in eV", "methods_and_checks": ["Plane-wave PAW DFT in VASP 6.6.1, at 0 K with no vibrations. rev-vdW-DF2 relaxed the structures, and r²SCAN+rVV10, optB88-vdW and BEEF-vdW are single points on those. These calculations missed our marks against measured monolayers, as their changes of work function are off by 69 to 87%, mostly too negative, and their energies are unchecked. A second, harder search of 55 random layers found a packing over 0.1 eV lower for 3 of them, by up to 0.3 eV (16%). It moved their changes of work function, which depend strongly on the packing, by about 0.14 eV (12%) on average, and by up to 1.6 eV."], "members": [{"member": "R = butyl", "rev-vdW-DF2": -4.08, "r²SCAN+rVV10": -4.4, "optB88-vdW": -4.38, "BEEF-vdW": -3.78}, {"member": "R = phenyl", "rev-vdW-DF2": -4.24, "r²SCAN+rVV10": -4.61, "optB88-vdW": -4.54, "BEEF-vdW": -3.86}, {"member": "R = octyl", "rev-vdW-DF2": -4.39, "r²SCAN+rVV10": -4.72, "optB88-vdW": -4.83, "BEEF-vdW": -4.09}, {"member": "R = dodecyl", "rev-vdW-DF2": -4.72, "r²SCAN+rVV10": -5.04, "optB88-vdW": -5.29, "BEEF-vdW": -4.38}, {"member": "R = octadecyl", "rev-vdW-DF2": -5.22, "r²SCAN+rVV10": -5.52, "optB88-vdW": -6.0, "BEEF-vdW": -4.82}], "agreement": {"margin": 0.1, "all methods": {"on_each_member's_sign": {"agree": 5, "disagree": 0}, "on_each_pair's_order": {"agree": 9, "disagree": 0, "too_close_to_tell": 1}}, "r²SCAN+rVV10 against rev-vdW-DF2": {"on_each_member's_sign": {"agree": 5, "disagree": 0}, "on_each_pair's_order": {"agree": 10, "disagree": 0}, "mean_difference": -0.328, "mean_absolute_difference_as_percent_of_the_mean_size": 7.2, "mean_absolute_difference_in_changes_between_members_as_percent_of_their_mean_size": 5.4}, "optB88-vdW against rev-vdW-DF2": {"on_each_member's_sign": {"agree": 5, "disagree": 0}, "on_each_pair's_order": {"agree": 10, "disagree": 0}, "mean_difference": -0.478, "mean_absolute_difference_as_percent_of_the_mean_size": 10.6, "mean_absolute_difference_in_changes_between_members_as_percent_of_their_mean_size": 44.6}, "BEEF-vdW against rev-vdW-DF2": {"on_each_member's_sign": {"agree": 5, "disagree": 0}, "on_each_pair's_order": {"agree": 9, "disagree": 0, "too_close_to_tell": 1}, "mean_difference": 0.344, "mean_absolute_difference_as_percent_of_the_mean_size": 7.6, "mean_absolute_difference_in_changes_between_members_as_percent_of_their_mean_size": 10.1}}}, {"quantity": "the change of work function, in eV", "methods_and_checks": ["Plane-wave PAW DFT in VASP 6.6.1, at 0 K with no vibrations. rev-vdW-DF2 relaxed the structures, and r²SCAN+rVV10, optB88-vdW and BEEF-vdW are single points on those. These calculations missed our marks against measured monolayers, as their changes of work function are off by 69 to 87%, mostly too negative, and their energies are unchecked. A second, harder search of 55 random layers found a packing over 0.1 eV lower for 3 of them, by up to 0.3 eV (16%). It moved their changes of work function, which depend strongly on the packing, by about 0.14 eV (12%) on average, and by up to 1.6 eV."], "members": [{"member": "R = butyl", "rev-vdW-DF2": -2.16, "r²SCAN+rVV10": -2.36, "optB88-vdW": -2.09, "BEEF-vdW": -2.04}, {"member": "R = phenyl", "rev-vdW-DF2": -2.26, "r²SCAN+rVV10": -2.45, "optB88-vdW": -2.2, "BEEF-vdW": -2.16}, {"member": "R = octyl", "rev-vdW-DF2": -2.18, "r²SCAN+rVV10": -2.38, "optB88-vdW": -2.13, "BEEF-vdW": -2.06}, {"member": "R = dodecyl", "rev-vdW-DF2": -2.16, "r²SCAN+rVV10": -2.36, "optB88-vdW": -2.11, "BEEF-vdW": -2.05}, {"member": "R = octadecyl", "rev-vdW-DF2": -2.15, "r²SCAN+rVV10": -2.34, "optB88-vdW": -2.08, "BEEF-vdW": -2.04}], "agreement": {"margin": 0.3, "all methods": {"on_each_member's_sign": {"agree": 5, "disagree": 0}, "on_each_pair's_order": {"agree": 0, "disagree": 0, "too_close_to_tell": 10}}, "r²SCAN+rVV10 against rev-vdW-DF2": {"on_each_member's_sign": {"agree": 5, "disagree": 0}, "on_each_pair's_order": {"agree": 0, "disagree": 0, "too_close_to_tell": 10}, "mean_difference": -0.196, "mean_absolute_difference_as_percent_of_the_mean_size": 9.0, "mean_absolute_difference_in_changes_between_members_as_percent_of_their_mean_size": null}, "optB88-vdW against rev-vdW-DF2": {"on_each_member's_sign": {"agree": 5, "disagree": 0}, "on_each_pair's_order": {"agree": 0, "disagree": 0, "too_close_to_tell": 10}, "mean_difference": 0.06, "mean_absolute_difference_as_percent_of_the_mean_size": 2.7, "mean_absolute_difference_in_changes_between_members_as_percent_of_their_mean_size": null}, "BEEF-vdW against rev-vdW-DF2": {"on_each_member's_sign": {"agree": 5, "disagree": 0}, "on_each_pair's_order": {"agree": 0, "disagree": 0, "too_close_to_tell": 10}, "mean_difference": 0.112, "mean_absolute_difference_as_percent_of_the_mean_size": 5.1, "mean_absolute_difference_in_changes_between_members_as_percent_of_their_mean_size": null}}}]}